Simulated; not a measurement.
{"material": "P6/mmm VB₂(10-11) on Pmc2₁ AlInN₂(010) [wurtzite (10-10)]", "family": "metals on semiconductors and insulators", "design": {"substrate": "AlInN2", "film": "VB2", "fit": 1}, "method": "One abrupt interface between two stoichiometric slabs in vacuum, at 0 K, with the film strained to the substrate. Indices are on the axes of each space group's standard setting. Each crystal was relaxed beforehand in r²SCAN+rVV10 in VASP. The learned potential PET-MAD ranked its faces and endings, and with D3 chose the arrangement, and but for magnetic metals and some other magnets set the film's thinning and inner displacements and each slab's far face, which DFT holds as they are. r²SCAN+rVV10 in our DFT code (PAW, 480 eV, dipole correction) relaxed up to 6 Å on each side of the interface, and the same atoms of each slab alone, for up to three pairs of endings. The values are those of the pair with the highest work of separation less the cost of its two cuts, which is the potential's less what the bare slabs gain in DFT. Band edges are those of the unstrained bulk crystals in HSE06, plus any spin–orbit shift from r²SCAN in VASP, lined up by the atoms' potentials in each slab's middle, and followed to the interface along any field there.", "check_against_measurements": {"summary": "The barriers were compared with published measurements on 249 pairs, whatever face was measured and with a pair's two barriers related by its measured gap, and were 0.45 eV off for electrons and 0.53 for holes (root mean square), with the largest misses on wide gaps. Their differences between two substrates under one metal beat predicting none, though for electrons only narrowly without the gaps of over 5 eV, but those between two metals on one substrate didn't: they were 0.44 eV off against 0.38, though 70% of those measured at 0.2 eV or more had the right sign. The works were compared with those of 62 pairs, mostly from liquid drops on ceramics or glass and then raised by 28% (the median by which the solid metals' calculated surface energies exceed their liquids' measured surface tensions), and were 0.76 J/m² too high on average, most of all on nitrides, SiC and diamond, and their differences were worse than predicting none (1.04 against 0.54 J/m²). The dipole is unchecked. Where two metals' barriers were calculated to differ by 0.65 eV or more, the measured difference was typically a third of that, so a ranking of metals is the calculation's, and may not hold in real contacts. The 25 electron barriers that were calculated at 0.6 eV or less, with 1.5 eV or more for holes, were 0.5 eV too low on average. About a fifth of the library was added after this comparison: most of its magnets, ordered alloys and semimetals, every crystal of over 24 atoms, and those with Pr, Nd or a noble gas. Eleven electron barriers with those metals, seven of them Cr's, were then 0.77 eV off, or 0.43 without Cr on BN, which was 2.2 eV too low. Three more were stopped unfinished.", "properties": {"electron barrier": {"bar": "missed, with an error in a change of substrate of 0.63 eV, against a bar of 0.40 and 1.31 for predicting no change", "least_change_taken_as_resolved": "0.65 eV"}, "hole barrier": {"bar": "missed, with an error in a change of substrate of 0.80 eV, against a bar of 0.40 and 1.71 for predicting no change", "least_change_taken_as_resolved": "0.8 eV"}}, "failed": {"a barrier's change between two metals on one substrate": "an error of 0.44 eV, against a bar of 0.40 and 0.38 for predicting no change", "work of separation": "an error in a change of 1.04 J/m², against a bar of 0.45 and 0.54 for predicting no change"}}, "known_limit": "Against measurements of liquid metals on crystals with a gap, this method's works of separation did worse than predicting no change. They are those of ideal, clean faces, and can be many times the measured ones, above all on diamond, SiC and nitrides.", "warnings": ["Under this face, AlInN₂'s ordered cell has planes with unlike shares of In and Al, where a random alloy's are alike. So its bare levels and the values belong to this ordering and ending, and needn't be the alloy's.", "AlInN₂ is a small ordered cell, which stands for a crystal whose mixed atoms are usually disordered. Its gap and band edges may differ from a random one's by a few tenths of an eV.", "Nothing tests how far the two crystals would react in time, or whether this interface could be grown. Other faces, endings or oxygen contents can give very different values."], "substrate": {"formula": "AlInN2", "space_group": "Pmc2_1", "lattice_lengths_A": [3.288, 5.762, 5.368], "face": "(010)", "cells_in_the_ending": 1, "outer_planes_before_relaxing": "InN, AlN at 1.0 Å, AlN at 2.7 Å", "on_the_relaxed_bare_face": "each element's outermost atom lies at a depth of 0.0 Å for N, 0.1 Å for In and 0.8 Å for Al", "hse06_gap_eV": 2.51, "r2scan_rvv10_gap_without_spin_orbit_coupling_eV": 1.75, "spin_orbit_coupling_included": true, "bare_ionisation_energy_eV": 6.04, "bare_electron_affinity_eV": 3.53}, "film": {"formula": "VB2", "space_group": "P6/mmm", "lattice_lengths_A": [2.986, 2.986, 3.008], "face": "(10-11)", "cells_in_the_ending": 1, "outer_planes_before_relaxing": "B, V at 0.3 Å, B at 0.7 Å, B at 2.0 Å", "on_the_relaxed_bare_face": "each element's outermost atom lies at a depth of 0.0 Å for B and 0.4 Å for V", "note": "The lattice lengths are the unstrained crystal's, and the bare levels the strained film's.", "bare_work_function_eV": 4.73}, "fit": "6 cells of VB₂(10-11) on 4 of AlInN₂(010), with [4-51-3] along [20-1], in 70.6 Å² and 236 atoms; the film is strained by +3.4% and −4.0% in the plane and +0.2% along its normal", "values": {"electron_barrier_eV": 0.42, "hole_barrier_eV": 2.1, "work_of_separation_J_per_m2": 2.25, "shortest_distance_across_A": 1.56, "interface_dipole_eV": 0.79}, "standard_errors": {}, "definitions": {"electron_barrier_eV": "The substrate's conduction edge less the Fermi level.", "hole_barrier_eV": "The Fermi level less the substrate's valence edge.", "work_of_separation_J_per_m2": "The energy to part the interface into two relaxed slabs, with the film still strained.", "shortest_distance_across_A": "The shortest distance between an atom of the substrate and one of the film.", "interface_dipole_eV": "How far joining raises the film's levels against the substrate's, from where a common vacuum level puts them."}, "search": ["the learned potential PET-MAD, with D3's dispersion, relaxed 32 placings, and has a work of separation of 2.35 J/m² for this one", "AlInN₂ ends, before relaxing and in one cell of its face, in InN, AlN at 1.0 Å, AlN at 2.7 Å", "VB₂ ends, before relaxing and in one cell of its face, in B, V at 0.3 Å, B at 0.7 Å, B at 2.0 Å", "AlInN₂'s indices are on its ordered cell's axes, and its (010) is the (10-10) face of its parent wurtzite"], "other_endings": [], "bonding": "shortest distance across 1.56 Å (B–N, the film's atom first); contacts within 1.17 times their covalent radii and 0.7 Å of both atoms' shortest: B–N 4.2 per nm² at 1.56–1.62 Å, V–N 1.4 per nm² at 2.21 Å, B–In 4.2 per nm² at 2.22–2.38 Å, V–In 7.1 per nm² at 2.66–3.18 Å", "structure": {"cell_A": [[6.576, 5.368, 0.0], [-6.576, 5.368, 0.0], [0.0, 0.0, 48.0]], "symbols": "In N Al N N Al N In In N Al N N Al N In In N Al N N Al N In In N Al N N Al N In In N Al N N Al N In In N Al N N Al N In In N Al N N Al N In In N Al N N Al N In In N Al N N Al N In In N Al N N Al N In In N Al N N Al N In In N Al N N Al N In In N Al N N Al N In In N Al N N Al N In In N Al N N Al N In In N Al N N Al N In B V B B V B B V B B V B B V B B V B B V B B V B B V B B V B B V B B V B B V B B V B B V B B V B B V B B V B B V B B V B B V B B V B B V B B V B B V B B V B B V B B V B B V B B V B B V B B V B B V B B V B B V B B V B", "substrate_atoms": 128, "positions_from_the_learned_potential_A": [[3.29, 5.17, 7.53], [3.29, 3.13, 7.38], [-1.64, 8.03, 8.16], [-1.65, 6.15, 8.4], [-1.65, 8.84, 9.92], [4.93, 5.35, 10.14], [-3.29, 5.88, 10.95], [3.29, 2.69, 11.02], [3.29, 5.36, 13.05], [3.29, 3.18, 13.13], [-1.64, 8.04, 13.99], [-1.64, 6.16, 14.14], [-1.64, 8.85, 15.69], [4.93, 5.36, 15.84], [-3.29, 5.87, 16.7], [-3.29, 8.05, 16.78], [3.29, 5.36, 18.81], [3.29, 3.18, 18.89], [-1.64, 8.04, 19.75], [-1.64, 6.16, 19.91], [-1.64, 8.85, 21.45], [4.93, 5.36, 21.6], [-3.29, 5.87, 22.47], [-3.29, 8.05, 22.55], [3.29, 5.37, 24.56], [3.29, 3.19, 24.62], [-1.65, 8.04, 25.46], [-1.64, 6.17, 25.67], [-1.67, 8.86, 27.13], [4.91, 5.32, 27.43], [-3.2, 5.88, 28.42], [3.26, 2.75, 28.26], [-0.0, 5.17, 7.53], [-0.0, 3.13, 7.38], [1.64, 2.66, 8.16], [-4.93, 6.15, 8.4], [1.64, 3.48, 9.92], [1.64, 5.35, 10.14], [-0.0, 0.51, 10.95], [-0.0, 2.69, 11.02], [-0.0, 5.36, 13.05], [0.0, 3.18, 13.13], [1.64, 2.67, 13.99], [-4.93, 6.16, 14.14], [1.64, 3.48, 15.69], [1.64, 5.36, 15.84], [0.0, 0.5, 16.7], [-0.0, 2.68, 16.78], [-0.0, 5.36, 18.81], [0.0, 3.18, 18.89], [1.64, 2.67, 19.75], [-4.93, 6.16, 19.91], [1.64, 3.48, 21.45], [1.64, 5.36, 21.6], [0.0, 0.5, 22.47], [-0.0, 2.68, 22.55], [0.01, 5.37, 24.56], [0.0, 3.17, 24.63], [1.66, 2.68, 25.46], [-4.91, 6.17, 25.73], [1.64, 3.52, 27.1], [1.59, 5.37, 27.38], [-0.01, 0.48, 28.29], [0.02, 2.72, 28.2], [-0.0, 10.54, 7.53], [-0.0, 8.5, 7.38], [1.64, 8.03, 8.16], [1.64, 6.15, 8.4], [1.64, 8.84, 9.92], [-4.93, 5.35, 10.14], [-0.0, 5.88, 10.95], [-0.0, 8.06, 11.02], [0.0, 10.73, 13.05], [-0.0, 8.55, 13.13], [1.64, 8.04, 13.99], [1.64, 6.16, 14.14], [1.64, 8.85, 15.69], [-4.93, 5.36, 15.84], [0.0, 5.87, 16.7], [-0.0, 8.05, 16.78], [0.0, 10.73, 18.81], [-0.0, 8.55, 18.89], [1.64, 8.04, 19.75], [1.64, 6.16, 19.91], [1.64, 8.85, 21.45], [-4.93, 5.36, 21.6], [0.0, 5.87, 22.47], [-0.0, 8.05, 22.55], [-0.0, 0.02, 24.59], [0.0, 8.57, 24.64], [1.65, 8.05, 25.45], [1.66, 6.18, 25.68], [1.67, 8.89, 27.14], [-4.9, 5.37, 27.43], [0.02, 5.95, 28.26], [0.01, 8.12, 28.19], [-3.29, 5.17, 7.53], [-3.29, 3.13, 7.38], [-1.64, 2.66, 8.16], [4.93, 6.15, 8.4], [-1.65, 3.48, 9.92], [-1.64, 5.35, 10.14], [3.29, 5.88, 10.95], [-3.29, 2.69, 11.02], [-3.29, 5.36, 13.05], [-3.29, 3.18, 13.13], [-1.64, 2.67, 13.99], [4.93, 6.16, 14.14], [-1.64, 3.48, 15.69], [-1.64, 5.36, 15.84], [3.29, 5.87, 16.7], [3.29, 8.05, 16.78], [-3.29, 5.36, 18.81], [-3.29, 3.18, 18.89], [-1.64, 2.67, 19.75], [4.93, 6.16, 19.91], [-1.64, 3.48, 21.45], [-1.64, 5.36, 21.6], [3.29, 5.87, 22.47], [3.29, 8.05, 22.55], [-3.29, 5.37, 24.56], [-3.28, 3.19, 24.63], [-1.64, 2.68, 25.46], [4.9, 6.18, 25.75], [-1.62, 3.54, 27.13], [-1.57, 5.41, 27.39], [3.19, 5.79, 28.5], [-3.26, 2.69, 28.16], [-2.02, 8.68, 40.62], [0.27, 7.86, 40.19], [-0.85, 9.79, 40.17], [0.16, 9.44, 38.69], [-2.02, 8.67, 38.32], [0.16, 7.9, 38.02], [4.53, 4.85, 36.72], [0.14, 9.45, 36.39], [-2.06, 8.67, 36.06], [-0.97, 8.31, 34.76], [4.5, 4.85, 34.45], [0.11, 9.44, 34.11], [3.4, 3.7, 32.84], [-1.0, 8.29, 32.48], [4.51, 4.86, 32.16], [5.53, 4.53, 30.72], [3.35, 3.73, 30.74], [-1.1, 8.32, 30.26], [1.26, 6.0, 40.62], [3.56, 5.18, 40.19], [2.43, 7.1, 40.17], [3.45, 6.76, 38.69], [1.27, 5.99, 38.32], [3.45, 5.21, 38.02], [1.24, 7.53, 36.72], [3.42, 6.76, 36.39], [1.23, 5.99, 36.06], [2.31, 5.62, 34.76], [1.21, 7.53, 34.44], [3.4, 6.76, 34.12], [0.08, 6.38, 32.79], [2.29, 5.62, 32.51], [1.17, 7.5, 32.11], [2.2, 7.15, 30.75], [-0.0, 6.36, 30.38], [2.41, 5.65, 29.92], [5.65, 6.0, 40.62], [-5.21, 5.18, 40.19], [0.24, 1.74, 40.17], [1.26, 1.39, 38.69], [5.65, 5.99, 38.32], [-5.32, 5.21, 38.02], [-0.95, 2.16, 36.72], [1.23, 1.39, 36.39], [5.61, 5.99, 36.06], [0.12, 0.25, 34.76], [-0.98, 2.17, 34.45], [1.21, 1.4, 34.12], [4.48, 6.4, 32.83], [0.1, 0.25, 32.52], [-0.99, 2.16, 32.14], [0.03, 1.77, 30.76], [4.4, 6.42, 30.64], [-0.01, 0.3, 29.83], [2.36, 8.68, 40.62], [-1.92, 2.49, 40.19], [-3.05, 4.42, 40.17], [-2.03, 4.08, 38.69], [2.36, 8.67, 38.32], [-2.03, 2.53, 38.02], [-4.24, 4.85, 36.72], [-2.06, 4.08, 36.39], [2.32, 8.67, 36.06], [-3.17, 2.94, 34.76], [-4.27, 4.85, 34.45], [-2.07, 4.08, 34.11], [1.18, 9.06, 32.82], [-3.2, 2.94, 32.51], [-4.31, 4.86, 32.17], [-3.26, 4.51, 30.83], [1.12, 9.1, 30.68], [-3.24, 2.95, 30.35], [0.17, 3.32, 40.62], [2.46, 2.49, 40.19], [1.34, 4.42, 40.17], [2.35, 4.08, 38.69], [0.17, 3.3, 38.32], [2.36, 2.53, 38.02], [0.14, 4.85, 36.72], [2.33, 4.08, 36.39], [0.13, 3.31, 36.06], [1.22, 2.94, 34.76], [0.12, 4.85, 34.44], [2.3, 4.08, 34.11], [-0.98, 3.72, 32.79], [1.18, 2.94, 32.48], [0.11, 4.87, 32.06], [1.23, 4.53, 30.67], [-1.08, 3.74, 30.64], [1.19, 2.93, 30.25], [-3.12, 6.0, 40.62], [-0.83, 5.18, 40.19], [-1.95, 7.1, 40.17], [-0.94, 6.76, 38.69], [-3.12, 5.99, 38.32], [-0.93, 5.21, 38.02], [-3.14, 7.53, 36.72], [-0.96, 6.76, 36.39], [-3.16, 5.99, 36.06], [-2.07, 5.62, 34.76], [-3.17, 7.53, 34.45], [-0.97, 6.76, 34.11], [-4.29, 6.4, 32.84], [-2.09, 5.62, 32.53], [-3.19, 7.51, 32.16], [-2.18, 7.12, 30.74], [-4.35, 6.41, 30.63], [-2.47, 5.65, 29.81]], "relaxed_positions_A": [[3.29, 5.17, 7.53], [3.29, 3.13, 7.38], [-1.64, 8.03, 8.16], [-1.65, 6.15, 8.4], [-1.65, 8.84, 9.92], [4.93, 5.35, 10.14], [-3.29, 5.88, 10.95], [3.29, 2.69, 11.02], [3.29, 5.36, 13.05], [3.29, 3.18, 13.13], [-1.64, 8.04, 13.99], [-1.64, 6.16, 14.14], [-1.64, 8.85, 15.69], [4.93, 5.36, 15.84], [-3.29, 5.87, 16.7], [-3.29, 8.05, 16.78], [3.29, 5.36, 18.81], [3.29, 3.18, 18.89], [-1.64, 8.04, 19.75], [-1.64, 6.16, 19.91], [-1.64, 8.85, 21.45], [4.93, 5.36, 21.6], [-3.29, 5.87, 22.47], [-3.29, 8.05, 22.55], [3.29, 5.38, 24.59], [3.28, 3.2, 24.62], [-1.65, 8.06, 25.47], [-1.65, 6.19, 25.66], [-1.67, 8.9, 27.13], [4.89, 5.35, 27.46], [-3.19, 5.9, 28.41], [3.27, 2.79, 28.3], [-0.0, 5.17, 7.53], [-0.0, 3.13, 7.38], [1.64, 2.66, 8.16], [-4.93, 6.15, 8.4], [1.64, 3.48, 9.92], [1.64, 5.35, 10.14], [-0.0, 0.51, 10.95], [-0.0, 2.69, 11.02], [0.0, 5.36, 13.05], [0.0, 3.18, 13.13], [1.64, 2.67, 13.99], [-4.93, 6.16, 14.14], [1.64, 3.48, 15.69], [1.64, 5.36, 15.84], [0.0, 0.5, 16.7], [0.0, 2.68, 16.78], [0.0, 5.36, 18.81], [0.0, 3.18, 18.89], [1.64, 2.67, 19.75], [-4.93, 6.16, 19.91], [1.64, 3.48, 21.45], [1.64, 5.36, 21.6], [0.0, 0.5, 22.47], [0.0, 2.68, 22.55], [-0.0, 5.37, 24.58], [0.0, 3.18, 24.62], [1.65, 2.69, 25.48], [-4.92, 6.19, 25.74], [1.64, 3.54, 27.12], [1.58, 5.4, 27.38], [-0.01, 0.49, 28.32], [-0.01, 2.77, 28.24], [-0.0, 10.54, 7.53], [-0.0, 8.5, 7.38], [1.64, 8.03, 8.16], [1.64, 6.15, 8.4], [1.64, 8.84, 9.92], [-4.93, 5.35, 10.14], [-0.0, 5.88, 10.95], [-0.0, 8.06, 11.02], [0.0, 10.73, 13.05], [0.0, 8.55, 13.13], [1.64, 8.04, 13.99], [1.64, 6.16, 14.14], [1.64, 8.85, 15.69], [-4.93, 5.36, 15.84], [0.0, 5.87, 16.7], [0.0, 8.05, 16.78], [0.0, 10.73, 18.81], [0.0, 8.55, 18.89], [1.64, 8.04, 19.75], [1.64, 6.16, 19.91], [1.64, 8.85, 21.45], [-4.93, 5.36, 21.6], [0.0, 5.87, 22.47], [0.0, 8.05, 22.55], [-0.01, 0.03, 24.62], [-0.0, 8.58, 24.63], [1.64, 8.07, 25.47], [1.65, 6.2, 25.67], [1.66, 8.92, 27.14], [-4.9, 5.39, 27.47], [0.0, 5.97, 28.23], [-0.0, 8.12, 28.2], [-3.29, 5.17, 7.53], [-3.29, 3.13, 7.38], [-1.64, 2.66, 8.16], [4.93, 6.15, 8.4], [-1.65, 3.48, 9.92], [-1.64, 5.35, 10.14], [3.29, 5.88, 10.95], [-3.29, 2.69, 11.02], [-3.29, 5.36, 13.05], [-3.29, 3.18, 13.13], [-1.64, 2.67, 13.99], [4.93, 6.16, 14.14], [-1.64, 3.48, 15.69], [-1.64, 5.36, 15.84], [3.29, 5.87, 16.7], [3.29, 8.05, 16.78], [-3.29, 5.36, 18.81], [-3.29, 3.18, 18.89], [-1.64, 2.67, 19.75], [4.93, 6.16, 19.91], [-1.64, 3.48, 21.45], [-1.64, 5.36, 21.6], [3.29, 5.87, 22.47], [3.29, 8.05, 22.55], [-3.3, 5.38, 24.59], [-3.29, 3.2, 24.63], [-1.64, 2.7, 25.47], [4.9, 6.2, 25.75], [-1.63, 3.56, 27.12], [-1.59, 5.42, 27.39], [3.17, 5.86, 28.44], [-3.27, 2.72, 28.17], [-2.0, 8.66, 40.71], [0.29, 7.84, 40.28], [-0.83, 9.76, 40.25], [0.18, 9.42, 38.78], [-2.0, 8.64, 38.4], [0.18, 7.87, 38.11], [4.55, 4.82, 36.8], [0.16, 9.42, 36.48], [-2.04, 8.65, 36.14], [-0.95, 8.28, 34.84], [4.52, 4.82, 34.52], [0.13, 9.41, 34.18], [3.41, 3.68, 32.89], [-0.99, 8.27, 32.53], [4.52, 4.84, 32.21], [5.53, 4.52, 30.75], [3.34, 3.71, 30.79], [-1.1, 8.31, 30.29], [1.28, 5.97, 40.71], [3.58, 5.15, 40.28], [2.46, 7.08, 40.25], [3.47, 6.73, 38.78], [1.29, 5.96, 38.4], [3.47, 5.19, 38.11], [1.26, 7.51, 36.8], [3.44, 6.74, 36.48], [1.25, 5.96, 36.14], [2.33, 5.6, 34.84], [1.23, 7.5, 34.52], [3.42, 6.74, 34.19], [0.1, 6.36, 32.86], [2.28, 5.59, 32.59], [1.18, 7.48, 32.15], [2.21, 7.1, 30.78], [-0.0, 6.34, 30.41], [2.48, 5.62, 29.88], [5.67, 5.97, 40.71], [-5.19, 5.15, 40.28], [0.26, 1.71, 40.25], [1.28, 1.37, 38.78], [5.67, 5.96, 38.4], [-5.3, 5.19, 38.11], [-0.93, 2.14, 36.8], [1.25, 1.37, 36.48], [5.63, 5.96, 36.14], [0.14, 0.23, 34.84], [-0.96, 2.15, 34.53], [1.22, 1.37, 34.19], [4.5, 6.37, 32.91], [0.1, 0.22, 32.59], [-0.99, 2.14, 32.2], [0.04, 1.75, 30.81], [4.41, 6.4, 30.72], [-0.01, 0.29, 29.86], [2.38, 8.66, 40.71], [-1.9, 2.47, 40.28], [-3.02, 4.39, 40.25], [-2.01, 4.05, 38.78], [2.38, 8.64, 38.4], [-2.01, 2.5, 38.11], [-4.22, 4.82, 36.8], [-2.04, 4.05, 36.48], [2.34, 8.65, 36.14], [-3.15, 2.91, 34.84], [-4.25, 4.82, 34.53], [-2.06, 4.05, 34.18], [1.2, 9.03, 32.87], [-3.19, 2.91, 32.56], [-4.3, 4.83, 32.22], [-3.26, 4.49, 30.84], [1.1, 9.07, 30.73], [-3.25, 2.92, 30.39], [0.19, 3.29, 40.71], [2.48, 2.47, 40.28], [1.36, 4.39, 40.25], [2.37, 4.05, 38.78], [0.19, 3.28, 38.4], [2.38, 2.5, 38.11], [0.17, 4.82, 36.8], [2.35, 4.05, 36.48], [0.15, 3.28, 36.14], [1.24, 2.91, 34.84], [0.13, 4.82, 34.51], [2.32, 4.05, 34.19], [-0.97, 3.7, 32.85], [1.19, 2.92, 32.54], [0.12, 4.85, 32.11], [1.26, 4.53, 30.69], [-1.09, 3.72, 30.7], [1.18, 2.92, 30.3], [-3.1, 5.97, 40.71], [-0.81, 5.15, 40.28], [-1.93, 7.08, 40.25], [-0.91, 6.73, 38.78], [-3.1, 5.96, 38.4], [-0.91, 5.19, 38.11], [-3.12, 7.51, 36.8], [-0.94, 6.74, 36.48], [-3.14, 5.96, 36.14], [-2.05, 5.6, 34.84], [-3.15, 7.51, 34.53], [-0.96, 6.74, 34.17], [-4.27, 6.37, 32.91], [-2.1, 5.6, 32.59], [-3.19, 7.49, 32.2], [-2.18, 7.1, 30.77], [-4.38, 6.38, 30.71], [-2.5, 5.66, 29.83]], "largest_force_eV_per_A": 0.047}, "run_times": ["structure search with the learned potential PET-MAD and D3 (236 atoms): 434 s on 16 vCPUs (Intel Xeon).", "r²SCAN+rVV10 potentials and edges of a bulk crystal in our DFT code (8 atoms): 5 s on 16 vCPUs (AMD EPYC).", "HSE06 band edges of a bulk crystal in our DFT code (8 atoms): 9 s on 16 vCPUs (AMD EPYC).", "r²SCAN+rVV10 relaxation of a slab in our DFT code, 3 runs (108 to 236 atoms): 63 to 332 s each on 16 vCPUs (AMD EPYC, Intel Xeon).", "r²SCAN+rVV10 single point of a slab in our DFT code, 3 runs (108 to 236 atoms): 86 to 407 s each on 16 vCPUs (AMD EPYC, Intel Xeon)."]}